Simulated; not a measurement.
{"formula": "ZrNb3O6", "space_group": "R-3", "property": "Bader charges", "method": {"name": "r²SCAN, with Bader's analysis of the density", "program": "our DFT code", "known_error": "In our tests on over 100 crystals, our DFT code's and VASP's mean charges of an element differed by 0.01 e in the median, and by about 0.3 e at most, in perchlorates, where our DFT code's match a calculation with all the electrons."}, "notes": ["A Bader charge is not an oxidation state: in a salt it's usually smaller, and in an alloy it also counts how the atoms share the space.", "Our own script averages the atoms' charges, and gives any maximum of the density on a bond between two like atoms of a non-metal or metalloid to those atoms.", "The remaining notes are on the crystal's structure and ground state.", "The gap in r²SCAN is typically 20 to 30% too narrow, by our tests."], "values": {"mean_charges_e": {"Zr": 2.65, "Nb": 1.72, "O": -1.3}, "mean_basin_volumes_Å3": {"Zr": 10.5, "Nb": 12.3, "O": 14.7}}, "structure": {"cell": {"a": 8.179, "c": 14.56}, "sites": [["Zr", "6c", 0, 0, 0.2232], ["Nb", "18f", 0.0217, 0.2093, 0.4224], ["O", "18f", 0.0219, 0.2042, 0.6722], ["O", "18f", 0.0799, 0.503, 0.8302]], "relaxed_in": "r²SCAN", "starting_structure": "a guess, made by putting other elements into another crystal's structure, and relaxing or resizing it with learned potentials"}, "ground_state": {"method": "r²SCAN", "program": "our DFT code", "energy_above_hull_meV_per_atom": 0, "magnetic_order": "none"}, "notes_on_the_results": {"notes": ["The basins leave out 4% of the cell, where the density is under 0.001 electrons per bohr³."]}, "run_times": {"this_property": ["Our DFT code, r²SCAN single point with Bader charges (20 atoms, 162 k-points): 10 s on 16 vCPUs (AMD EPYC)."]}}